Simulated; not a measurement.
{"subject": "Segregation of V to the (10-12)[1-210] symmetric tilt boundary of Ru (hcp)", "series": ["Guests at the (10-12)[1-210] symmetric tilt boundary of Ru (hcp), in which the guest changes", "V at the grain boundaries of Ru (hcp), in which the boundary changes", "V at the (10-12)[1-210] symmetric tilt boundary of hcp metals, in which the host changes"], "method": "Plane-wave PAW r²SCAN, at a cutoff of 450 eV, with no spin–orbit coupling, zero-point energy or entropy. The periodic cell has 128 sites and one guest for every 0.69 nm² of the boundary, 8.3 Å from its images. Its size is fixed, and its second boundary, whose atoms are held, is 12.7 Å away. The learned potential PET-MAD proposed forms at the boundary from 21 starts. r²SCAN relaxed 6 of those forms, mostly the likeliest to be lowest. The perfect crystal, in a cell of 96 sites, was searched likewise. The starts had the guest both on sites and in holes, and an atom that it replaces goes to the perfect crystal. A guest beside a vacancy wasn't tried, and a large one may lie lower there. Relaxations ran to 0.015 eV/Å, looser than the program's default, on 6 k-points with a Gaussian smearing of 0.25 eV. Each energy is a single point on 36 k-points, at a smearing of 0.15 eV, with a search for lower electronic states, extrapolated to no smearing. In those the program solves a few k-points and interpolates to the rest, which isn't its default, and the search's trials take a coarser mesh. The other cells' meshes are about as dense. The other methods are such single points on r²SCAN's lowest structures, scaled to their own volume of Ru: PBEsol (360 eV, lengths × 0.9954) and RPBE (360 eV, lengths × 1.0116). Neighbours are an element's atoms up to 1.25 times as far as its nearest. A segregation energy is a form's energy less that of the guest's lowest form in the perfect crystal, so a negative one means that the boundary binds it. Whether the guest would dissolve or precipitate isn't tested.", "known_errors": "In our tests on 14 cases in metals, twice the area moved the lowest segregation energy by 0.04 eV on average (6% of the mean size, and at most 0.20 eV), and the change in the work of separation by 0.05 eV on average (5% of the mean size, and at most 0.39 eV). Harder searches on other potentials found a form over 0.05 eV lower, in the bulk or at the boundary, in none of 40 random cases, and on the faces in 1 of 40.", "lab_check": "This sort missed its lab check, of segregation energies in metals. Differences between guests' enthalpies in one metal were off by 0.43 eV, or 139% of their measured size. The median of three of our higher-energy boundaries stood for a polycrystal. Ours is the lowest site's energy at 0 K, while a measurement is made hot, and averages over many sites.", "clean_boundary": {"method": "r²SCAN", "crystal": "hcp", "disorientation_deg": 84.59, "energy_J_m2": 0.97, "excess_volume_A": 0.09, "work_of_separation_J_m2": 5.69, "roomiest_hole_radius_A": 1.89, "roomiest_hole_radius_in_the_bulk_A": 1.89, "repeat_in_coincidence_cells": 1, "found_by": "A search of 2,447 trials on interatomic potentials, ranked by the learned PET-MAD, varied the grains' slide, the boundary's number of atoms and its repeat, at the crystal's composition. r²SCAN relaxed the lowest candidates, and this is the lowest of those that ended soundly, or the simplest that ties with it."}, "in_the_perfect_crystal": [{"form": "in place of Ru", "r²SCAN": {"site_without_the_guest": {"neighbours": "12 Ru at a mean 2.67 Å", "Voronoi_volume_A3": 13.5}, "guest_to_neighbours_A": {"Ru": [2.63, 2.63, 2.63, 2.63, 2.63, 2.63, 2.7, 2.7, 2.7, 2.7, 2.7, 2.71]}, "guest_Voronoi_volume_A3": 13.4, "largest_move_of_the_host_A": 0.01, "guest_Bader_charge_e": 1.17}}], "at_the_boundary": [{"form": "in place of Ru, on the plane (the tightest site)", "such_places_per_nm2": 5.84, "r²SCAN": {"site_without_the_guest": {"neighbours": "11 Ru at a mean 2.61 Å", "Voronoi_volume_A3": 12.9}, "guest_to_neighbours_A": {"Ru": [2.49, 2.49, 2.49, 2.49, 2.56, 2.63, 2.63, 2.63, 2.63, 2.76, 2.76]}, "guest_Voronoi_volume_A3": 12.6, "largest_move_of_the_host_A": 0.06, "guest_Bader_charge_e": 1.14, "segregation_energy_eV": -0.42}}, {"form": "in place of Ru, 1.9 Å from the plane", "such_places_per_nm2": 11.68, "r²SCAN": {"site_without_the_guest": {"neighbours": "12 Ru at a mean 2.69 Å", "Voronoi_volume_A3": 13.6}, "guest_to_neighbours_A": {"Ru": [2.5, 2.5, 2.56, 2.56, 2.57, 2.68, 2.68, 2.71, 2.71, 2.85, 2.92, 2.92]}, "guest_Voronoi_volume_A3": 13.4, "largest_move_of_the_host_A": 0.04, "guest_Bader_charge_e": 1.16, "segregation_energy_eV": -0.2}}, {"form": "in place of Ru, 1.3 Å from the plane", "such_places_per_nm2": 11.68, "r²SCAN": {"site_without_the_guest": {"neighbours": "12 Ru at a mean 2.68 Å", "Voronoi_volume_A3": 13.6}, "guest_to_neighbours_A": {"Ru": [2.59, 2.59, 2.62, 2.62, 2.63, 2.65, 2.65, 2.72, 2.72, 2.72, 2.72, 2.88]}, "guest_Voronoi_volume_A3": 13.5, "largest_move_of_the_host_A": 0.04, "guest_Bader_charge_e": 1.16, "segregation_energy_eV": -0.19}}, {"form": "in place of Ru, 2.9 Å from the plane", "such_places_per_nm2": 11.68, "r²SCAN": {"site_without_the_guest": {"neighbours": "12 Ru at a mean 2.68 Å", "Voronoi_volume_A3": 13.6}, "guest_to_neighbours_A": {"Ru": [2.57, 2.57, 2.61, 2.61, 2.62, 2.63, 2.63, 2.72, 2.72, 2.74, 2.74, 2.96]}, "guest_Voronoi_volume_A3": 13.4, "largest_move_of_the_host_A": 0.04, "guest_Bader_charge_e": 1.16, "segregation_energy_eV": -0.15}}, {"form": "in place of Ru, 3.4 Å from the plane", "such_places_per_nm2": 11.68, "r²SCAN": {"site_without_the_guest": {"neighbours": "12 Ru at a mean 2.68 Å", "Voronoi_volume_A3": 13.6}, "guest_to_neighbours_A": {"Ru": [2.62, 2.63, 2.63, 2.64, 2.65, 2.65, 2.7, 2.7, 2.7, 2.7, 2.72, 2.73]}, "guest_Voronoi_volume_A3": 13.5, "largest_move_of_the_host_A": 0.04, "guest_Bader_charge_e": 1.17, "segregation_energy_eV": -0.08}}, {"form": "in place of Ru, on the plane (the roomiest site)", "such_places_per_nm2": 5.84, "r²SCAN": {"site_without_the_guest": {"neighbours": "13 Ru at a mean 2.79 Å", "Voronoi_volume_A3": 14.8}, "guest_to_neighbours_A": {"Ru": [2.55, 2.66, 2.67, 2.69, 2.69, 2.69, 2.69, 2.91, 2.91, 2.91, 2.91, 2.94, 2.94]}, "guest_Voronoi_volume_A3": 14.6, "largest_move_of_the_host_A": 0.05, "guest_Bader_charge_e": 1.17, "segregation_energy_eV": -0.05}}], "lowest_form": {"segregation_energy_eV": {"r²SCAN": -0.42, "PBEsol": -0.41, "RPBE": -0.36}, "agreement": "The methods agree on the sign. In r²SCAN, PBEsol and RPBE the boundary binds the guest. They span 0.06 eV, or 14% of the largest."}, "cohesion": {"method": "The cell is parted at the weakest cut that was found for the clean boundary (others may be as weak) by 13 Å of vacuum, with a dipole correction, and relaxed. The change in the work of separation is the guest's energy on the faces less that in its lowest form at the boundary (Rice and Wang's measure), so a positive one strengthens it and a negative one embrittles it. This is ideal brittle parting, with no plasticity, and it matters only as far as the guest gathers there. r²SCAN relaxed 4 of the potential's forms on the faces.", "lab_check": "This sort passed its lab check, of the sign of a guest's effect on cohesion in metals. Most of those measurements are loose, and the size of the change is unchecked.", "with_the_guest_in_its_lowest_form_on_or_just_under_either_face": {"form": "in place of Ru, 2.4 Å beneath the outermost plane of a face", "r²SCAN": {"site_without_the_guest": {"neighbours": "12 Ru at a mean 2.65 Å", "Voronoi_volume_A3": 13.1}, "guest_to_neighbours_A": {"Ru": [2.39, 2.58, 2.58, 2.61, 2.61, 2.68, 2.7, 2.7, 2.7, 2.7, 2.74, 2.74]}, "guest_Voronoi_volume_A3": 13.0, "largest_move_of_the_host_A": 0.04, "guest_Bader_charge_e": 1.21, "change_in_work_function_eV": 0.03, "segregation_energy_eV": -0.49}, "change_in_work_of_separation_eV_per_guest": {"r²SCAN": -0.07, "PBEsol": -0.05, "RPBE": -0.09}, "at_this_coverage": {"r²SCAN": {"J_m2": -0.02, "percent_of_the_clean_work": -0.3}}, "agreement": "In r²SCAN and RPBE it lowers the work of separation of the boundary. In PBEsol the value is within 0.05 eV of zero. They span 0.04 eV, or 44% of the largest."}, "with_the_guest_left_where_that_cut_finds_it": {"form": "in place of Ru, 1.0 Å beneath the outermost plane of a face, though open to the vacuum", "r²SCAN": {"site_without_the_guest": {"neighbours": "9 Ru at a mean 2.64 Å"}, "guest_to_neighbours_A": {"Ru": [2.53, 2.53, 2.58, 2.58, 2.63, 2.63, 2.69, 2.73, 2.73]}, "largest_move_of_the_host_A": 0.05, "guest_Bader_charge_e": 1.1, "change_in_work_function_eV": -0.06, "segregation_energy_eV": -0.09}, "change_in_work_of_separation_eV_per_guest": {"r²SCAN": 0.33, "PBEsol": 0.29, "RPBE": 0.28}, "at_this_coverage": {"r²SCAN": {"J_m2": 0.08, "percent_of_the_clean_work": 1.4}}, "agreement": "The methods agree on the sign. In r²SCAN, PBEsol and RPBE it raises the work of this parting, which isn't the easiest. They span 0.05 eV, or 15% of the largest."}}, "structure": {"about": "The lowest form at the boundary, relaxed in r²SCAN, in Å, from the guest outwards. The boundary is normal to z.", "cell": [[5.408, 6.333, 0.0], [-5.408, 6.333, 0.0], [0.0, 0.0, 25.388]], "atoms": "V 0.00 0.00 0.00; Ru 1.34 0.87 1.91; Ru 1.34 0.87 -1.91; Ru -1.34 0.87 1.91; Ru -1.34 0.87 -1.91; Ru 0.00 2.56 0.00; Ru -1.35 -1.84 -1.31; Ru 1.35 -1.84 -1.31; Ru 1.35 -1.84 1.30; Ru -1.35 -1.84 1.30; Ru -2.76 0.00 0.00; Ru 2.76 0.00 0.00; Ru 0.00 -0.87 3.42; Ru 0.00 -0.87 -3.42; Ru 0.00 -3.72 0.00; Ru -2.70 2.58 0.00; Ru 2.70 2.58 0.00; Ru 0.00 2.86 -2.91; Ru 0.00 2.87 2.91; Ru 2.70 -0.88 3.43; Ru -2.70 -0.88 3.43; Ru 2.70 -0.88 -3.43; Ru -2.70 -0.88 -3.43; Ru 0.00 -3.45 2.91; Ru 0.00 -3.45 -2.91; Ru 4.06 0.89 -1.96; Ru 4.06 0.89 1.96; Ru -4.06 0.89 1.96; Ru -4.06 0.89 -1.96; Ru 1.35 1.12 4.52; Ru -1.35 1.12 4.52; Ru 1.35 1.12 -4.52; Ru -1.35 1.12 -4.52; Ru -1.36 4.48 1.31; Ru 1.36 4.48 1.31; Ru -1.36 4.48 -1.31; Ru 1.36 4.48 -1.31; Ru 2.70 2.88 -2.91; Ru 2.70 2.88 2.92; Ru -2.70 2.88 -2.91; Ru -2.70 2.88 2.92; Ru 1.35 -2.63 5.02; Ru -1.35 -2.63 5.02; Ru 1.35 -2.63 -5.02; Ru -1.35 -2.63 -5.02; Ru 0.00 -0.62 6.07; Ru 0.00 -0.62 -6.07; Ru 4.05 1.11 4.53; Ru 4.06 1.11 -4.53; Ru -4.06 1.11 4.53; Ru -4.06 1.11 -4.53; Ru 0.00 6.33 0.00; Ru 1.35 3.70 -5.02; Ru 1.35 3.71 5.02; Ru -1.35 3.70 -5.02; Ru -1.35 3.71 5.02; Ru 0.00 5.45 3.44; Ru 0.00 5.45 -3.44; Ru 2.70 -0.61 -6.07; Ru 2.70 -0.61 6.07; Ru -2.70 -0.62 6.07; Ru -2.70 -0.62 -6.07; Ru 0.00 1.98 6.61; Ru 0.00 1.98 -6.61; Ru 2.70 1.99 6.61; Ru -2.71 1.99 6.61; Ru 2.70 1.98 -6.62; Ru -2.71 1.98 -6.62; Ru 0.00 -4.35 6.61; Ru 0.00 -4.35 -6.62; Ru 1.35 -2.34 7.66; Ru -1.35 -2.34 7.66; Ru 1.35 -2.34 -7.67; Ru -1.35 -2.34 -7.67; Ru 1.35 0.25 8.16; Ru -1.35 0.25 8.16; Ru 1.35 0.25 -8.16; Ru -1.36 0.25 -8.16; Ru 0.00 5.72 6.07; Ru 0.00 5.72 -6.07; Ru 1.35 3.99 7.66; Ru -1.35 3.99 7.66; Ru 1.35 3.99 -7.67; Ru -1.35 3.99 -7.67; Ru 4.05 0.25 8.16; Ru 4.05 0.25 -8.16; Ru -4.06 0.25 8.16; Ru -4.06 0.25 -8.16; Ru 0.00 2.24 9.25; Ru 0.00 2.24 -9.25; Ru 0.00 -1.51 9.77; Ru 0.00 -1.51 -9.77; Ru 2.70 2.24 9.25; Ru 2.70 2.24 -9.25; Ru -2.71 2.24 9.25; Ru -2.71 2.24 -9.25; Ru 0.00 -4.09 9.25; Ru 0.00 -4.09 -9.25; Ru 2.70 -1.51 9.77; Ru -2.71 -1.51 9.77; Ru 2.70 -1.51 -9.77; Ru -2.71 -1.51 -9.77; Ru 1.35 0.49 10.74; Ru -1.35 0.49 10.74; Ru 1.35 0.49 -10.74; Ru -1.35 0.49 -10.74; Ru 0.00 4.83 9.77; Ru 0.00 4.83 -9.77; Ru 4.05 0.49 10.74; Ru 4.05 0.49 -10.74; Ru -4.06 0.49 10.74; Ru -4.06 0.49 -10.74; Ru 1.35 -3.11 11.38; Ru -1.35 -3.11 11.38; Ru 1.35 -3.11 -11.39; Ru -1.35 -3.11 -11.39; Ru 1.35 3.22 11.38; Ru -1.35 3.22 11.38; Ru 1.35 3.22 -11.39; Ru -1.35 3.22 -11.39; Ru 0.00 -1.22 12.69; Ru 0.00 1.37 12.69; Ru 2.70 -1.22 12.69; Ru -2.71 -1.22 12.69; Ru 2.70 1.37 12.69; Ru -2.71 1.37 12.69; Ru 0.00 -4.96 12.69; Ru 0.00 5.11 12.69"}, "run_times": ["relaxations with the learned potential PET-MAD, which propose the guest's sites, 3 runs (96 to 128 atoms): 106 to 149 s each on 16 vCPUs (AMD EPYC, Intel Xeon).", "r²SCAN relaxation, 6 runs (96 to 128 atoms): 79 to 1,116 s each on 8 vCPUs (AMD EPYC, Intel Xeon).", "r²SCAN relaxation, in which at least one calculation stopped for want of memory: 3,415 s on 8 vCPUs (Intel Xeon).", "r²SCAN relaxation, 11 runs (97 to 129 atoms): 336 to 3,058 s each on 16 vCPUs (AMD EPYC, AMD EPYC 9755, Intel Xeon).", "r²SCAN single point, with a search for lower electronic states, in the DFT code (96 atoms): 659 s on 8 vCPUs (AMD EPYC).", "r²SCAN single point, with a search for lower electronic states, in the DFT code, 8 runs (96 to 128 atoms): 490 to 1,462 s each on 16 vCPUs (AMD EPYC, Intel Xeon).", "PBEsol stresses of the perfect crystal, for its lattice, in the DFT code (2 atoms): 13 s on 16 vCPUs (AMD EPYC).", "PBEsol single point, with a search for lower electronic states, in the DFT code, 2 runs (96 atoms): 295 to 403 s each on 8 vCPUs (AMD EPYC).", "RPBE stresses of the perfect crystal, for its lattice, in the DFT code (2 atoms): 13 s on 16 vCPUs (AMD EPYC).", "RPBE single point, with a search for lower electronic states, in the DFT code, 2 runs (96 atoms): 255 to 363 s each on 8 vCPUs (AMD EPYC).", "PBEsol single point, with a search for lower electronic states, in the DFT code, 3 runs (128 atoms): 26 to 33 s each on one H100.", "PBEsol single point, with a search for lower electronic states, in the DFT code, 2 runs (128 atoms): 20 to 27 s each on one H200.", "RPBE single point, with a search for lower electronic states, in the DFT code, 3 runs (128 atoms): 26 to 35 s each on one H100.", "RPBE single point, with a search for lower electronic states, in the DFT code, 2 runs (128 atoms): 20 to 31 s each on one H200.", "r²SCAN relaxation (128 atoms): 17 s on one H100.", "r²SCAN single point, with a search for lower electronic states, in the DFT code (128 atoms): 62 s on one H200.", "r²SCAN single point, with a search for lower electronic states, in the DFT code, 2 runs (128 atoms): 57 to 65 s each on one H100."]}